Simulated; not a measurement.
{"subject": "Segregation of Cu to the Σ3 (112)[1-10] symmetric tilt boundary of Ta (bcc)", "series": ["Guests at the Σ3 (112)[1-10] symmetric tilt boundary of Ta (bcc), in which the guest changes", "Cu at the grain boundaries of Ta (bcc), in which the boundary changes", "Cu at the Σ3 (112)[1-10] symmetric tilt boundary of bcc metals, in which the host changes"], "method": "Plane-wave PAW r²SCAN, at a cutoff of 450 eV, with no spin–orbit coupling, zero-point energy or entropy. The periodic cell has 108 sites and one guest for every 0.80 nm² of the boundary, 9.3 Å from its images. Its size is fixed, and its second boundary, whose atoms are held, is 12.2 Å away. The learned potential PET-MAD proposed forms at the boundary from 18 starts. r²SCAN relaxed 3 of those forms, mostly the likeliest to be lowest. The perfect crystal, in a cell of 128 sites, was searched likewise. The starts had the guest both on sites and in holes, and an atom that it replaces goes to the perfect crystal. A guest beside a vacancy wasn't tried, and a large one may lie lower there. Relaxations ran to 0.015 eV/Å, looser than the program's default, on 5 k-points with a Gaussian smearing of 0.25 eV. Each energy is a single point on 30 k-points, at a smearing of 0.15 eV, with a search for lower electronic states, extrapolated to no smearing. In those the program solves a few k-points and interpolates to the rest, which isn't its default, and the search's trials take a coarser mesh. The other cells' meshes are about as dense. The other methods are such single points on r²SCAN's lowest structures, scaled to their own volume of Ta: PBEsol (360 eV, lengths × 0.9924) and RPBE (360 eV, lengths × 1.0104). Neighbours are an element's atoms up to 1.25 times as far as its nearest. A segregation energy is a form's energy less that of the guest's lowest form in the perfect crystal, so a negative one means that the boundary binds it. Whether the guest would dissolve or precipitate isn't tested.", "known_errors": "In our tests on 14 cases in metals, twice the area moved the lowest segregation energy by 0.04 eV on average (6% of the mean size, and at most 0.20 eV), and the change in the work of separation by 0.05 eV on average (5% of the mean size, and at most 0.39 eV). Harder searches on other potentials found a form over 0.05 eV lower, in the bulk or at the boundary, in none of 40 random cases, and on the faces in 1 of 40.", "lab_check": "This sort missed its lab check, of segregation energies in metals. Differences between guests' enthalpies in one metal were off by 0.43 eV, or 139% of their measured size. The median of three of our higher-energy boundaries stood for a polycrystal. Ours is the lowest site's energy at 0 K, while a measurement is made hot, and averages over many sites.", "clean_boundary": {"method": "r²SCAN", "crystal": "bcc", "sigma": 3, "disorientation_deg": 60.0, "energy_J_m2": 0.256, "excess_volume_A": 0.04, "work_of_separation_J_m2": 5.55, "roomiest_hole_radius_A": 1.9, "roomiest_hole_radius_in_the_bulk_A": 1.85, "repeat_in_coincidence_cells": 1, "found_by": "A search of 3,547 trials on interatomic potentials, ranked by the learned PET-MAD, varied the grains' slide, the boundary's number of atoms and its repeat, at the crystal's composition. r²SCAN relaxed the lowest candidates, and this is the lowest of those that ended soundly, or the simplest that ties with it."}, "in_the_perfect_crystal": [{"form": "in place of Ta", "r²SCAN": {"site_without_the_guest": {"neighbours": "14 Ta at a mean 3.05 Å", "Voronoi_volume_A3": 18.0}, "guest_to_neighbours_A": {"Ta": [2.84, 2.84, 2.84, 2.84, 2.84, 2.84, 2.84, 2.84, 3.32, 3.32, 3.32, 3.32, 3.32, 3.32]}, "guest_Voronoi_volume_A3": 17.8, "largest_move_of_the_host_A": 0.02, "guest_Bader_charge_e": -0.8}}], "at_the_boundary": [{"form": "in place of Ta, 2.1 Å from the plane (the tightest site)", "such_places_per_nm2": 14.95, "r²SCAN": {"site_without_the_guest": {"neighbours": "13 Ta at a mean 3.03 Å", "Voronoi_volume_A3": 18.0}, "guest_to_neighbours_A": {"Ta": [2.75, 2.76, 2.77, 2.78, 2.81, 2.82, 2.89, 2.9, 3.15, 3.3, 3.31, 3.39, 3.4]}, "guest_Voronoi_volume_A3": 17.5, "largest_move_of_the_host_A": 0.2, "guest_Bader_charge_e": -0.81, "segregation_energy_eV": -0.07}}, {"form": "in place of Ta, 0.7 Å from the plane (the roomiest site)", "such_places_per_nm2": 14.95, "r²SCAN": {"site_without_the_guest": {"neighbours": "13 Ta at a mean 3.03 Å", "Voronoi_volume_A3": 18.4}, "guest_to_neighbours_A": {"Ta": [2.79, 2.79, 2.79, 2.82, 2.82, 2.83, 3.04, 3.04, 3.09, 3.09, 3.17, 3.37, 3.38]}, "guest_Voronoi_volume_A3": 17.8, "largest_move_of_the_host_A": 0.15, "guest_Bader_charge_e": -0.77, "segregation_energy_eV": -0.04}}, {"form": "in place of Ta, 3.4 Å from the plane", "such_places_per_nm2": 14.95, "r²SCAN": {"site_without_the_guest": {"neighbours": "14 Ta at a mean 3.05 Å", "Voronoi_volume_A3": 18.0}, "guest_to_neighbours_A": {"Ta": [2.82, 2.83, 2.83, 2.85, 2.85, 2.85, 2.86, 2.88, 3.25, 3.27, 3.27, 3.32, 3.34, 3.35]}, "guest_Voronoi_volume_A3": 17.8, "largest_move_of_the_host_A": 0.08, "guest_Bader_charge_e": -0.76, "segregation_energy_eV": 0.09}}], "lowest_form": {"segregation_energy_eV": {"r²SCAN": -0.07, "PBEsol": -0.06, "RPBE": -0.07}, "agreement": "The methods agree on the sign. In r²SCAN, PBEsol and RPBE the boundary binds the guest. They span 0.01 eV, or 14% of the largest."}, "cohesion": {"method": "The cell is parted at the weakest cut that was found for the clean boundary (others may be as weak) by 13 Å of vacuum, with a dipole correction, and relaxed. The change in the work of separation is the guest's energy on the faces less that in its lowest form at the boundary (Rice and Wang's measure), so a positive one strengthens it and a negative one embrittles it. This is ideal brittle parting, with no plasticity, and it matters only as far as the guest gathers there. r²SCAN relaxed 3 of the potential's forms on the faces.", "lab_check": "This sort passed its lab check, of the sign of a guest's effect on cohesion in metals. Most of those measurements are loose, and the size of the change is unchecked.", "doubts": ["Some of these results are doubtful; see the notes after them."], "with_the_guest_in_its_lowest_form_on_or_just_under_either_face": {"form": "in place of Ta, 0.2 Å beneath the outermost plane of a face", "r²SCAN": {"site_without_the_guest": {"neighbours": "8 Ta at a mean 2.94 Å"}, "guest_to_neighbours_A": {"Ta": [2.49, 2.78, 2.78, 2.85, 2.92, 3.1, 3.11, 3.11]}, "largest_move_of_the_host_A": 0.18, "guest_Bader_charge_e": -0.75, "change_in_work_function_eV": -0.04, "segregation_energy_eV": -1.4}, "change_in_work_of_separation_eV_per_guest": {"r²SCAN": -1.32, "PBEsol": -1.29, "RPBE": -1.35}, "at_this_coverage": {"r²SCAN": {"J_m2": -0.26, "percent_of_the_clean_work": -4.7}}, "agreement": "The methods agree on the sign. In r²SCAN, PBEsol and RPBE it lowers the work of separation of the boundary. They span 0.06 eV, or 4% of the largest."}, "with_the_guest_left_where_that_cut_finds_it": "the same form", "notes_on_the_results": {"doubts": ["In r²SCAN, on the faces, the cell without the guest is magnetic, which may be an artefact."]}}, "structure": {"about": "The lowest form at the boundary, relaxed in r²SCAN, in Å, from the guest outwards. The boundary is normal to z.", "cell": [[9.347, 0.0, 0.0], [4.674, 8.586, 0.0], [0.0, 0.0, 24.359]], "atoms": "Cu 0.00 0.00 0.00; Ta 0.00 -1.02 -2.56; Ta 2.33 0.88 -1.19; Ta -2.33 0.88 -1.19; Ta 0.00 2.78 0.11; Ta 0.00 0.40 2.78; Ta 0.00 -2.81 0.16; Ta 2.30 -0.93 1.48; Ta -2.31 -0.93 1.48; Ta 0.00 1.84 -2.56; Ta 2.35 -1.98 -1.21; Ta -2.35 -1.98 -1.21; Ta 2.34 1.93 1.53; Ta -2.34 1.93 1.53; Ta 0.00 -2.49 2.94; Ta 0.00 3.32 2.83; Ta 2.33 -0.07 -3.88; Ta -2.34 -0.07 -3.88; Ta 2.34 3.74 -1.17; Ta -2.35 3.74 -1.17; Ta 0.00 -3.86 -2.51; Ta -4.68 -0.06 0.11; Ta 2.33 -3.79 1.52; Ta -2.34 -3.79 1.52; Ta 2.30 1.28 4.24; Ta -2.31 1.29 4.24; Ta 2.33 -1.57 4.24; Ta -2.34 -1.57 4.24; Ta -0.01 0.87 -5.23; Ta 2.33 2.79 -3.87; Ta -2.34 2.79 -3.87; Ta 2.32 -2.93 -3.88; Ta -2.33 -2.93 -3.88; Ta -4.68 -1.01 -2.53; Ta 4.67 2.81 0.12; Ta 4.67 0.45 2.85; Ta -4.68 -2.92 0.12; Ta 0.00 -0.60 5.55; Ta -0.01 -1.99 -5.24; Ta 4.67 1.85 -2.53; Ta -4.68 -2.38 2.85; Ta 0.00 2.26 5.55; Ta 2.33 4.15 4.26; Ta -2.34 4.15 4.26; Ta 4.67 3.29 2.89; Ta -0.01 3.75 -5.25; Ta 0.00 -3.49 5.60; Ta -4.68 -3.91 -2.53; Ta 2.33 -1.02 -6.59; Ta 4.67 0.88 -5.24; Ta -2.35 -1.02 -6.59; Ta 2.33 1.84 -6.59; Ta -2.34 1.84 -6.59; Ta -4.68 -1.98 -5.23; Ta -4.68 -0.62 5.56; Ta 2.33 0.36 6.91; Ta -2.34 0.36 6.91; Ta 4.67 2.23 5.58; Ta 2.34 -2.50 6.92; Ta -2.35 -2.50 6.92; Ta -0.01 -0.08 -7.90; Ta 4.67 3.74 -5.23; Ta 2.33 3.22 6.92; Ta -2.34 3.22 6.92; Ta 2.33 -3.89 -6.59; Ta -2.35 -3.89 -6.59; Ta -4.68 -3.47 5.58; Ta -0.01 1.31 8.27; Ta -0.01 2.78 -7.90; Ta -0.01 -1.54 8.27; Ta -0.01 -2.95 -7.90; Ta -4.68 -0.08 -7.91; Ta -0.01 4.17 8.28; Ta 4.67 1.31 8.27; Ta 4.67 2.78 -7.90; Ta 2.33 0.76 -9.31; Ta -2.35 0.76 -9.31; Ta -4.68 -1.55 8.27; Ta -4.68 -2.94 -7.90; Ta 2.33 -2.10 -9.31; Ta -2.35 -2.10 -9.31; Ta 2.33 -0.59 9.63; Ta -2.34 -0.59 9.63; Ta 2.33 2.27 9.63; Ta -2.34 2.27 9.63; Ta 2.33 3.62 -9.31; Ta -2.34 3.62 -9.31; Ta 4.67 4.18 8.28; Ta 2.33 -3.45 9.63; Ta -2.34 -3.45 9.63; Ta -0.01 -0.67 -10.66; Ta -0.01 2.19 -10.66; Ta -0.01 0.38 10.98; Ta -0.01 -3.54 -10.66; Ta -0.01 -2.48 10.99; Ta -0.01 3.24 10.99; Ta -4.68 -0.67 -10.66; Ta 4.67 2.19 -10.66; Ta 4.66 0.38 10.98; Ta -4.68 -3.54 -10.66; Ta -4.68 -2.48 10.99; Ta 2.33 1.33 -12.06; Ta -2.35 1.33 -12.06; Ta 4.66 3.24 10.98; Ta 2.33 -1.53 -12.06; Ta -2.35 -1.53 -12.06; Ta 2.33 4.19 -12.06; Ta -2.35 4.19 -12.06"}, "run_times": ["relaxations with the learned potential PET-MAD, which propose the guest's sites, 3 runs (108 to 128 atoms): 83 to 117 s each on 16 vCPUs (AMD EPYC).", "r²SCAN relaxation, 9 runs (108 to 129 atoms): 184 to 1,063 s each on 8 vCPUs (AMD EPYC, AMD EPYC 9755, Intel Xeon, Intel Xeon 6975P-C).", "r²SCAN single point, with a search for lower electronic states, in the DFT code, 5 runs (108 to 128 atoms): 1,025 to 1,394 s each on 16 vCPUs (AMD EPYC, AMD EPYC 9755, Intel Xeon).", "PBEsol stresses of the perfect crystal, for its lattice, in the DFT code (1 atoms): 38 s on 16 vCPUs (Intel Xeon).", "PBEsol single point, with a search for lower electronic states, in the DFT code, 2 runs (128 atoms): 233 to 394 s each on 16 vCPUs (AMD EPYC).", "RPBE stresses of the perfect crystal, for its lattice, in the DFT code (1 atoms): 9 s on 16 vCPUs (Intel Xeon).", "RPBE single point, with a search for lower electronic states, in the DFT code, 2 runs (128 atoms): 328 to 374 s each on 16 vCPUs (AMD EPYC, Intel Xeon 6975P-C).", "r²SCAN single point, with a search for lower electronic states, in the DFT code, 3 runs (108 atoms): 59 to 214 s each on one H100.", "PBEsol single point, with a search for lower electronic states, in the DFT code, 2 runs (108 atoms): 1,471 to 1,604 s each on 8 vCPUs (AMD EPYC 9755).", "RPBE single point, with a search for lower electronic states, in the DFT code, 2 runs (108 atoms): 950 to 1,706 s each on 8 vCPUs (AMD EPYC, AMD EPYC 9755).", "r²SCAN relaxation, 4 runs (108 to 109 atoms): 36 to 63 s each on one H100.", "r²SCAN relaxation, 2 runs (108 atoms): 975 to 2,150 s each on 16 vCPUs (AMD EPYC).", "r²SCAN relaxation, in which at least one calculation stopped for want of memory: 3,623 s on 16 vCPUs (Intel Xeon 6975P-C).", "PBEsol single point, with a search for lower electronic states, in the DFT code, 2 runs (108 atoms): 41 s each on one H100.", "RPBE single point, with a search for lower electronic states, in the DFT code, 2 runs (108 atoms): 63 to 71 s each on one H100."]}